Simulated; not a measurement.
{"formula": "Y3MgAlS7", "space_group": "P6_3", "property": "effective masses", "method": {"name": "r²SCAN without spin–orbit coupling or phonons, as the bare bands' conductivity masses, averaged over each edge's carriers at 300 K", "program": "The DFT code and BoltzTraP2 26.3.1", "known_error": "In our tests against HSE06 with spin–orbit coupling, r²SCAN's mean masses were 8% off for the electrons of 12 semiconductors and 13% off for the holes of nine, which were mostly too light."}, "notes": ["A carrier's mass is the harmonic mean over directions.", "The distance to the next band is the least at one k-point, among the states within 0.1 eV of the edge.", "Spin–orbit coupling splits a degenerate valence top, and can make the holes' density-of-states mass lighter.", "Coordinates of k are in the reciprocal axes of the conventional cell.", "The remaining notes are on the crystal's structure and ground state.", "The gap in r²SCAN is typically 20 to 30% too narrow, by our tests."], "structure": {"cell": {"a": 9.7, "c": 6.163}, "sites": [["Y", "6c", 0.1521, 0.3811, 0], ["Mg", "2a", 0, 0, 0.3305], ["Al", "2b", "1/3", "2/3", 0.4237], ["S", "2b", "1/3", "2/3", 0.7867], ["S", "6c", 0.0937, 0.5734, 0.2677], ["S", "6c", 0.1054, 0.2428, 0.5907]], "relaxed_in": "r²SCAN", "starting_structure": "a guess, made by putting other elements into another crystal's structure, and relaxing or resizing it with learned potentials"}, "values": {"electron_mass_mₑ": 1.7, "electron_masses_by_direction_mₑ": {"in the ab plane": 2.8, "along c": 0.93}, "electron_density_of_states_mass_mₑ": 4.0, "effective_density_of_conduction_states_at_300_K_per_cm3": 2e+20, "conduction_bottom_at": "near k = (0.3, 0.35, 0.41)", "distance_to_the_next_conduction_band_eV": 0.0, "hole_mass_mₑ": 1.1, "hole_masses_by_direction_mₑ": {"in the ab plane": 0.93, "along c": 1.7}, "hole_density_of_states_mass_mₑ": 1.6, "effective_density_of_valence_states_at_300_K_per_cm3": 5.1e+19, "valence_top_at": "Γ", "distance_to_the_next_valence_band_eV": 0.0}, "ground_state": {"method": "r²SCAN", "program": "dft", "energy_above_hull_meV_per_atom": 18, "magnetic_order": "none"}, "notes_on_the_results": {"notes": ["Two bands meet at the valence top."]}, "run_times": {"this_property": ["r²SCAN single point with band energies, 6 runs (24 atoms, 36 k-points): from 13 s (bands at 20 k-points) to 98 s (bands at 320 k-points) on 16 vCPUs (AMD EPYC), summing to 5.8 min.", "r²SCAN single point with band energies (24 atoms, 36 k-points, bands at 2 k-points): 27 s on 4 vCPUs (AMD EPYC).", "BoltzTraP2, band interpolation and Boltzmann transport (24 atoms, 10 bands, 648 irreducible k-points): 15 s on 4 vCPUs (Intel Xeon).", "Together these used 95 vCPU-minutes."]}}